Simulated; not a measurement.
{"material": "I-42m Ag₂ZnSnS₄(001) on I4/mmm BaO₂(001)", "family": "junctions of semiconductors and insulators", "design": {"substrate": "BaO2", "film": "Ag2ZnSnS4", "fit": 1}, "method": "One abrupt interface between two stoichiometric slabs in vacuum, at 0 K, with the film strained to the substrate. Indices are on the axes of each space group's standard setting. Each crystal was relaxed beforehand in r²SCAN+rVV10 in VASP. The learned potential PET-MAD ranked its faces and endings, and with D3 chose the arrangement, and but for magnetic metals and some other magnets set the film's thinning and inner displacements and each slab's far face, which DFT holds as they are. r²SCAN+rVV10 in our DFT code (PAW, 480 eV, dipole correction) relaxed up to 6 Å on each side of the interface, and the same atoms of each slab alone, for up to three pairs of endings. The values are those of the pair with the highest work of separation less the cost of its two cuts, which is the potential's less what the bare slabs gain in DFT. Band edges are those of the unstrained bulk crystals in HSE06, plus any spin–orbit shift from r²SCAN in VASP, lined up by the atoms' potentials in each slab's middle, and followed to the interface along any field there.", "check_against_measurements": {"summary": "The valence offsets were compared with published measurements on 103 pairs, whatever face was measured, and the conduction offsets on 40, many of them derived from measured gaps. They were 0.91 and 0.93 eV off (root mean square). Half of the valence offsets were within 0.38 eV, but 19 missed by over 1 eV, and the worst by 3.9 eV. Sorted afterwards, those with a face that is said to be made neutral by a partly filled plane, or with a warning of a field, did no better than predicting no change, and those with a gap of over 6 eV were about 1.2 eV off. The work and the dipole are unchecked. About a fifth of the library was added after this comparison: most of its magnets, ordered alloys and semimetals, every crystal of over 24 atoms, and those with Pr, Nd or a noble gas.", "properties": {"valence offset": {"bar": "missed, with a mean error in a change of 0.92 eV, against a bar of 0.35 and 1.76 for predicting no change", "least_change_taken_as_resolved": "0.95 eV"}, "conduction offset": {"bar": "missed, with a mean error in a change of 0.70 eV, against a bar of 0.35 and 1.42 for predicting no change", "least_change_taken_as_resolved": "0.95 eV"}}}, "warnings": ["Nothing tests how far the two crystals would react in time, or whether this interface could be grown. Other faces, endings or oxygen contents can give very different values."], "caution": "Some of these results are doubtful; see the notes after them.", "substrate": {"formula": "BaO2", "space_group": "I4/mmm", "lattice_lengths_A": [3.79, 3.79, 6.813], "face": "(001)", "cells_in_the_ending": 1, "outer_planes_before_relaxing": "O, Ba at 0.7 Å, O at 1.5 Å", "on_the_relaxed_bare_face": "each element's outermost atom lies at a depth of 0.0 Å for O and 0.8 Å for Ba", "hse06_gap_eV": 3.86, "r2scan_rvv10_gap_without_spin_orbit_coupling_eV": 2.68, "spin_orbit_coupling_included": true, "bare_ionisation_energy_eV": 5.54, "bare_electron_affinity_eV": 1.69}, "film": {"formula": "Ag2ZnSnS4", "space_group": "I-42m", "lattice_lengths_A": [5.451, 5.451, 12.152], "face": "(001)", "cells_in_the_ending": 1, "outer_planes_before_relaxing": "Ag, S₂ at 1.6 Å (the cut goes through a plane of Ag₂, and leaves it partly filled, with Ag)", "on_the_relaxed_bare_face": "each element's outermost atom lies at a depth of 0.0 Å for Ag, 0.5 Å for S, 1.9 Å for Zn and 1.9 Å for Sn", "note": "The lattice lengths are the unstrained crystal's, and the bare levels the strained film's.", "hse06_gap_eV": 1.32, "r2scan_rvv10_gap_without_spin_orbit_coupling_eV": 0.64, "spin_orbit_coupling_included": true, "bare_ionisation_energy_eV": 5.56, "bare_electron_affinity_eV": 4.23}, "fit": "1 cell of Ag₂ZnSnS₄(001) on 2 of BaO₂(001), with [100] along [110], in 28.7 Å² and 68 atoms; the film is strained by −1.7% and −1.7% in the plane and +2.0% along its normal", "values": {"valence_offset_eV": 0.73, "conduction_offset_eV": -1.8, "work_of_separation_J_per_m2": 0.56, "shortest_distance_across_A": 2.72, "interface_dipole_eV": 0.75, "alignment": "straddling (type I), with the lower conduction edge in Ag₂ZnSnS₄ and the higher valence edge in Ag₂ZnSnS₄"}, "standard_errors": {}, "definitions": {"valence_offset_eV": "The film's valence edge less the substrate's.", "conduction_offset_eV": "The film's conduction edge less the substrate's.", "work_of_separation_J_per_m2": "The energy to part the interface into two relaxed slabs, with the film still strained.", "shortest_distance_across_A": "The shortest distance between an atom of the substrate and one of the film.", "interface_dipole_eV": "How far joining raises the film's levels against the substrate's, from where a common vacuum level puts them."}, "search": ["the learned potential PET-MAD, with D3's dispersion, relaxed 32 placings, and has a work of separation of 0.57 J/m² for this one", "BaO₂ ends, before relaxing and in one cell of its face, in O, Ba at 0.7 Å, O at 1.5 Å", "Ag₂ZnSnS₄ ends, before relaxing and in one cell of its face, in Ag, S₂ at 1.6 Å (the cut goes through a plane of Ag₂, and leaves it partly filled, with Ag)"], "other_endings": [], "bonding": "shortest distance across 2.72 Å (Ag–O, the film's atom first); contacts within 1.17 times their covalent radii and 0.7 Å of both atoms' shortest: Ag–Ba 7.0 per nm² at 3.40–3.41 Å, S–Ba 7.0 per nm² at 3.46 Å", "structure": {"cell_A": [[3.79, 3.79, 0.0], [-3.79, 3.79, 0.0], [0.0, 0.0, 57.6]], "symbols": "O Ba O O Ba O O Ba O O Ba O O Ba O O Ba O O Ba O O Ba O O Ba O O Ba O O Ba O O Ba O Ag S S Zn Sn S S Ag Ag S S Zn Sn S S Ag Ag S S Zn Sn S S Ag Ag S S Zn Sn S S Ag", "substrate_atoms": 36, "positions_from_the_learned_potential_A": [[-0.0, 7.57, 7.24], [-1.9, 5.67, 8.0], [-0.01, 7.57, 8.74], [1.89, 1.9, 10.64], [-0.0, 7.57, 11.38], [1.9, 1.9, 12.12], [3.79, 3.79, 14.04], [1.9, 1.9, 14.78], [0.0, 0.0, 15.53], [1.9, 1.9, 17.44], [0.0, 0.0, 18.19], [1.9, 1.9, 18.93], [3.79, 3.79, 20.85], [-1.89, 5.67, 21.59], [3.78, 3.79, 22.33], [-1.88, 5.63, 24.24], [3.74, 3.8, 24.97], [-1.89, 5.65, 25.74], [-0.0, 3.78, 7.24], [1.89, 5.67, 8.0], [-0.01, 3.78, 8.74], [1.89, 5.69, 10.64], [-0.0, 3.78, 11.38], [-1.9, 1.9, 12.12], [-0.0, 3.79, 14.04], [-1.9, 1.9, 14.78], [0.0, 3.79, 15.53], [1.9, 5.69, 17.44], [0.0, 3.79, 18.19], [-1.9, 1.9, 18.93], [-0.0, 3.79, 20.85], [-1.89, 1.9, 21.59], [0.02, 3.79, 22.33], [-1.89, 1.97, 24.25], [0.06, 3.79, 24.97], [-1.89, 1.95, 25.74], [1.92, 3.83, 50.36], [-1.85, 2.28, 49.89], [-1.88, 5.37, 49.9], [0.03, 1.93, 48.49], [0.03, 5.72, 48.42], [0.01, 0.11, 47.01], [0.06, 3.75, 47.01], [-1.86, 3.81, 45.34], [1.93, 3.81, 45.34], [-1.81, 5.7, 43.66], [-1.92, 1.92, 43.66], [0.03, 5.7, 42.24], [0.03, 1.91, 42.24], [0.04, 3.86, 40.81], [0.03, 7.54, 40.82], [1.93, 3.81, 39.14], [-1.86, 3.81, 39.14], [-1.81, 1.91, 37.47], [1.87, 1.92, 37.47], [0.03, 1.91, 36.04], [0.03, 5.7, 36.04], [0.04, 0.07, 34.62], [0.03, 3.75, 34.62], [-1.86, 3.81, 32.94], [1.93, 3.81, 32.94], [-1.8, 5.68, 31.27], [-1.93, 1.94, 31.26], [0.03, 5.7, 29.8], [0.03, 1.91, 29.86], [0.37, 3.83, 28.41], [3.47, 3.77, 28.41], [-1.87, 3.78, 27.77]], "relaxed_positions_A": [[-0.0, 7.57, 7.24], [-1.9, 5.67, 8.0], [-0.01, 7.57, 8.74], [1.89, 1.9, 10.64], [-0.0, 7.57, 11.38], [1.9, 1.9, 12.12], [3.79, 3.79, 14.04], [1.9, 1.9, 14.78], [0.0, 0.0, 15.53], [1.9, 1.9, 17.44], [0.0, 0.0, 18.19], [1.9, 1.9, 18.93], [3.79, 3.79, 20.85], [-1.89, 5.68, 21.59], [3.77, 3.79, 22.33], [-1.88, 5.62, 24.26], [3.74, 3.8, 24.97], [-1.89, 5.63, 25.76], [-0.0, 3.78, 7.24], [1.89, 5.67, 8.0], [-0.01, 3.78, 8.74], [1.89, 5.69, 10.64], [-0.0, 3.78, 11.38], [-1.9, 1.9, 12.12], [0.0, 3.79, 14.04], [-1.9, 1.9, 14.78], [0.0, 3.79, 15.53], [1.9, 5.69, 17.44], [0.0, 3.79, 18.19], [-1.9, 1.9, 18.93], [0.0, 3.79, 20.85], [-1.89, 1.9, 21.59], [0.02, 3.79, 22.33], [-1.89, 1.97, 24.26], [0.06, 3.79, 24.97], [-1.89, 1.95, 25.76], [1.92, 3.82, 50.36], [-1.85, 2.28, 49.9], [-1.89, 5.36, 49.9], [0.02, 1.92, 48.5], [0.03, 5.72, 48.42], [0.01, 0.1, 47.02], [0.05, 3.75, 47.02], [-1.86, 3.8, 45.34], [1.92, 3.8, 45.34], [-1.82, 5.7, 43.67], [-1.92, 1.91, 43.67], [0.03, 5.69, 42.25], [0.03, 1.91, 42.25], [0.03, 3.85, 40.82], [0.03, 7.54, 40.82], [1.93, 3.8, 39.15], [-1.87, 3.8, 39.15], [-1.82, 1.91, 37.47], [1.87, 1.91, 37.47], [0.03, 1.9, 36.05], [0.03, 5.7, 36.05], [0.03, 0.06, 34.62], [0.03, 3.75, 34.63], [-1.86, 3.8, 32.95], [1.92, 3.8, 32.95], [-1.81, 5.67, 31.27], [-1.93, 1.93, 31.27], [0.02, 5.69, 29.82], [0.03, 1.91, 29.85], [0.37, 3.84, 28.41], [3.46, 3.76, 28.42], [-1.87, 3.79, 27.76]], "largest_force_eV_per_A": 0.044}, "notes_on_the_results": {"known_limit": "Our DFT code often warns that a k-mesh, which is shifted off Γ, lacks the crystal's symmetry. For 107 bulk crystals with that warning, the HSE06 gaps were within 0.1 eV of VASP's. Its effect on the slabs is untested. ", "warnings": ["Ag₂ZnSnS₄'s bare levels, and so the dipole, are those of its partly filled plane, and may be far from a real surface's. So may the line-up, where the crystals hardly bond."]}, "run_times": ["structure search with the learned potential PET-MAD and D3 (68 atoms): 102 s on 16 vCPUs (AMD EPYC).", "r²SCAN+rVV10 potentials and edges of a bulk crystal in our DFT code, 2 runs (3 to 8 atoms): 4 to 5 s each on 16 vCPUs (AMD EPYC, Intel Xeon).", "HSE06 band edges of a bulk crystal in our DFT code, 2 runs (3 to 8 atoms): 8 to 12 s each on 16 vCPUs (AMD EPYC).", "r²SCAN+rVV10 relaxation of a slab in our DFT code, 3 runs (32 to 68 atoms): 22 to 117 s each on 16 vCPUs (AMD EPYC).", "r²SCAN+rVV10 single point of a slab in our DFT code, 3 runs (32 to 68 atoms): 22 to 118 s each on 16 vCPUs (AMD EPYC, Intel Xeon)."]}